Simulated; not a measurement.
{"formula": "Ag3(PO4)2", "space_group": "P2_1/c", "property": "Bader charges", "method": {"name": "r²SCAN, with Bader's analysis of the density", "program": "our DFT code", "known_error": "In our tests on over 100 crystals, our DFT code's and VASP's mean charges of an element differed by 0.01 e in the median, and by about 0.3 e at most, in perchlorates, where our DFT code's match a calculation with all the electrons."}, "notes": ["Sites are numbered by element in the order of the structure's list, and are given only where an element's atoms differ by 0.05 e or more.", "A Bader charge is not an oxidation state: in a salt it's usually smaller, and in an alloy it also counts how the atoms share the space.", "Our own script averages the atoms' charges, and gives any maximum of the density on a bond between two like atoms of a non-metal or metalloid to those atoms.", "The remaining notes are on the crystal's structure and ground state.", "r²SCAN can choose the wrong magnetic order, or give one to a crystal that really has none."], "caution": "The crystal's structure or ground state is in some doubt; see the notes after the results.", "structure": {"cell": {"a": 5.083, "b": 9.978, "c": 8.27, "beta": 125.44}, "sites": [["Ag", "2a", 0, 0, 0], ["Ag", "4e", 0.2066, 0.1259, 0.6553], ["P", "4e", 0.3386, 0.6773, 0.3435], ["O", "4e", 0.0954, 0.5831, 0.1691], ["O", "4e", 0.2257, 0.6798, 0.8095], ["O", "4e", 0.3249, 0.1725, 0.1241], ["O", "4e", 0.3813, 0.6154, 0.5307]], "relaxed_in": "r²SCAN", "starting_structure": "a guess, made by putting other elements into another crystal's structure, and relaxing or resizing it with learned potentials"}, "values": {"mean_charges_e": {"Ag": 1.12, "P": 3.84, "O": -1.38}, "charges_of_unlike_sites_e": {"O1": -1.36, "O2": -1.47, "O3": -1.33, "O4": -1.35}, "mean_basin_volumes_Å3": {"Ag": 16.3, "P": 2.9, "O": 14.3}}, "ground_state": {"method": "r²SCAN", "program": "our DFT code", "energy_above_hull_meV_per_atom": 21, "magnetic_order": "antiferromagnetic"}, "notes_on_the_results": {"notes": ["The remaining notes are on the crystal's structure and ground state.", "Without a U, the gap in r²SCAN of a compound with moments on an open d shell can be several times too narrow."]}, "run_times": {"this_property": ["Our DFT code, r²SCAN single point with Bader charges (52 atoms, 144 k-points, spin-polarised): 3.3 min on 16 vCPUs (AMD EPYC)."]}}